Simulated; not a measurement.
{"material": "Pm-3n Cr₃Si(110) on F-43m ScNiBi(110)", "family": "metals on semiconductors and insulators", "design": {"substrate": "ScNiBi", "film": "Cr3Si", "fit": 1}, "method": "One abrupt interface between two stoichiometric slabs in vacuum, at 0 K, with the film strained to the substrate. Indices are on the axes of each space group's standard setting. Each crystal was relaxed beforehand in r²SCAN+rVV10 in VASP. The learned potential PET-MAD ranked its faces and endings, and with D3 chose the arrangement, and but for magnetic metals and some other magnets set the film's thinning and inner displacements and each slab's far face, which DFT holds as they are. r²SCAN+rVV10 in our DFT code (PAW, 480 eV, dipole correction) relaxed up to 6 Å on each side of the interface, and the same atoms of each slab alone, for up to three pairs of endings. The values are those of the pair with the highest work of separation less the cost of its two cuts, which is the potential's less what the bare slabs gain in DFT. Band edges are those of the unstrained bulk crystals in HSE06, plus any spin–orbit shift from r²SCAN in VASP, lined up by the atoms' potentials in each slab's middle, and followed to the interface along any field there.", "check_against_measurements": {"summary": "The barriers were compared with published measurements on 249 pairs, whatever face was measured and with a pair's two barriers related by its measured gap, and were 0.45 eV off for electrons and 0.53 for holes (root mean square), with the largest misses on wide gaps. Their differences between two substrates under one metal beat predicting none, though for electrons only narrowly without the gaps of over 5 eV, but those between two metals on one substrate didn't: they were 0.44 eV off against 0.38, though 70% of those measured at 0.2 eV or more had the right sign. The works were compared with those of 62 pairs, mostly from liquid drops on ceramics or glass and then raised by 28% (the median by which the solid metals' calculated surface energies exceed their liquids' measured surface tensions), and were 0.76 J/m² too high on average, most of all on nitrides, SiC and diamond, and their differences were worse than predicting none (1.04 against 0.54 J/m²). The dipole is unchecked. Where two metals' barriers were calculated to differ by 0.65 eV or more, the measured difference was typically a third of that, so a ranking of metals is the calculation's, and may not hold in real contacts. The 25 electron barriers that were calculated at 0.6 eV or less, with 1.5 eV or more for holes, were 0.5 eV too low on average. About a fifth of the library was added after this comparison: most of its magnets, ordered alloys and semimetals, every crystal of over 24 atoms, and those with Pr, Nd or a noble gas. Eleven electron barriers with those metals, seven of them Cr's, were then 0.77 eV off, or 0.43 without Cr on BN, which was 2.2 eV too low. Three more were stopped unfinished.", "properties": {"electron barrier": {"bar": "missed, with an error in a change of substrate of 0.63 eV, against a bar of 0.40 and 1.31 for predicting no change", "least_change_taken_as_resolved": "0.65 eV"}, "hole barrier": {"bar": "missed, with an error in a change of substrate of 0.80 eV, against a bar of 0.40 and 1.71 for predicting no change", "least_change_taken_as_resolved": "0.8 eV"}}, "failed": {"a barrier's change between two metals on one substrate": "an error of 0.44 eV, against a bar of 0.40 and 0.38 for predicting no change", "work of separation": "an error in a change of 1.04 J/m², against a bar of 0.45 and 0.54 for predicting no change"}}, "known_limit": "Against measurements of liquid metals on crystals with a gap, this method's works of separation did worse than predicting no change. They are those of ideal, clean faces, and can be many times the measured ones, above all on diamond, SiC and nitrides. Our DFT code often warns that a k-mesh, which is shifted off Γ, lacks the crystal's symmetry. For 107 bulk crystals with that warning, the HSE06 gaps were within 0.1 eV of VASP's. Its effect on the slabs is untested.", "warnings": ["Spin–orbit coupling may close or invert ScNiBi's gap, which these edges don't allow for, so they may be out by a few tenths of an eV.", "Nothing tests how far the two crystals would react in time, or whether this interface could be grown. Other faces, endings or oxygen contents can give very different values."], "substrate": {"formula": "ScNiBi", "space_group": "F-43m", "lattice_lengths_A": [6.195, 6.195, 6.195], "face": "(110)", "cells_in_the_ending": 1, "outer_planes_before_relaxing": "ScNiBi, ScNiBi at 2.2 Å", "on_the_relaxed_bare_face": "each element's outermost atom lies at a depth of 0.0 Å for Bi, 0.3 Å for Sc and 0.4 Å for Ni", "hse06_gap_eV": 0.2, "r2scan_rvv10_gap_without_spin_orbit_coupling_eV": 0.26, "spin_orbit_coupling_included": true, "bare_ionisation_energy_eV": 3.84, "bare_electron_affinity_eV": 3.63}, "film": {"formula": "Cr3Si", "space_group": "Pm-3n", "lattice_lengths_A": [4.466, 4.466, 4.466], "face": "(110)", "cells_in_the_ending": 1, "outer_planes_before_relaxing": "Cr₂, Cr₂ at 0.8 Å, Cr₂ at 1.6 Å, Si₂ at 2.4 Å", "on_the_relaxed_bare_face": "each element's outermost atom lies at a depth of 0.0 Å for Cr and 2.3 Å for Si", "note": "The lattice lengths are the unstrained crystal's, and the bare levels the strained film's.", "bare_work_function_eV": 4.28}, "fit": "1 cell of Cr₃Si(110) on 1 of ScNiBi(110), with [001] along [1-10], in 27.1 Å² and 65 atoms; the film is strained by −1.9% and −1.9% in the plane and +1.2% along its normal", "values": {"electron_barrier_eV": 0.19, "hole_barrier_eV": 0.01, "work_of_separation_J_per_m2": 3.23, "shortest_distance_across_A": 2.5, "interface_dipole_eV": 0.45}, "standard_errors": {"work_of_separation_J_per_m2": 0.04, "electron_barrier_eV": 0.08, "hole_barrier_eV": 0.08, "interface_dipole_eV": 0.32, "shortest_distance_across_A": 0.08}, "definitions": {"electron_barrier_eV": "The substrate's conduction edge less the Fermi level.", "hole_barrier_eV": "The Fermi level less the substrate's valence edge.", "work_of_separation_J_per_m2": "The energy to part the interface into two relaxed slabs, with the film still strained.", "shortest_distance_across_A": "The shortest distance between an atom of the substrate and one of the film.", "interface_dipole_eV": "How far joining raises the film's levels against the substrate's, from where a common vacuum level puts them.", "standard_errors": "Rough allowances for tied endings, a field in a slab, charge in r²SCAN's bands or a semimetal's gap on the k-mesh. They aren't statistical, and leave out the method's own error."}, "search": ["the learned potential PET-MAD, with D3's dispersion, relaxed 32 placings of 3 pairs of endings, and has a work of separation of 3.45 J/m² for this one", "ScNiBi ends, before relaxing and in one cell of its face, in ScNiBi, ScNiBi at 2.2 Å", "Cr₃Si ends, before relaxing and in one cell of its face, in Cr₂, Cr₂ at 0.8 Å, Cr₂ at 1.6 Å, Si₂ at 2.4 Å"], "other_endings": ["in the same DFT with Cr₃Si ending in Si, Cr₂ at 0.8 Å, Cr₂ at 1.6 Å, Cr₂ at 2.4 Å (the cut goes through a plane of Si₂, and leaves it partly filled, with Si), which ranks 0.03 J/m² behind: electron barrier 0.04 eV, hole barrier 0.16 eV, dipole +1.09 eV and work of separation 3.15 J/m², with a bare work function of 4.76 eV for Cr₃Si and Si–Ni nearest across (its joined cell's furthest atom, of Ni, moved 0.26 Å; less sure, for charge in r²SCAN's own bands)", "in the same DFT with Cr₃Si ending in Si₂, Cr₂ at 0.8 Å, Cr₂ at 1.6 Å, Cr₂ at 2.4 Å, which ranks 1.05 J/m² behind: electron barrier 0.37 eV, hole barrier −0.17 eV, dipole +0.61 eV and work of separation 2.20 J/m², with a bare work function of 4.61 eV for Cr₃Si and Si–Ni nearest across (its joined cell's furthest atom, of Sc, moved 0.26 Å; less sure, for charge in r²SCAN's own bands and a negative barrier)", "another pair of endings ties with the first, in this ranking or in the potential's alone, so its values could have come first"], "bonding": "shortest distance across 2.50 Å (Cr–Ni, the film's atom first); contacts within 1.17 times their covalent radii and 0.7 Å of both atoms' shortest: Cr–Ni 22.1 per nm² at 2.50–2.68 Å, Cr–Bi 11.1 per nm² at 2.56–3.07 Å, Cr–Sc 11.1 per nm² at 2.83–2.89 Å", "structure": {"cell_A": [[4.381, 0.0, 0.0], [0.0, 6.195, 0.0], [0.0, 0.0, 50.4]], "symbols": "Sc Ni Bi Sc Ni Bi Sc Ni Bi Sc Ni Bi Sc Ni Bi Sc Ni Bi Sc Ni Bi Sc Ni Bi Sc Ni Bi Sc Ni Bi Sc Ni Bi Si Si Cr Cr Cr Cr Cr Cr Si Si Cr Cr Cr Cr Cr Cr Si Si Cr Cr Cr Cr Cr Cr Si Si Cr Cr Cr Cr Cr Cr", "substrate_atoms": 33, "positions_from_the_learned_potential_A": [[4.38, 0.11, 7.59], [2.19, 1.65, 7.66], [0.0, 3.16, 7.28], [2.19, 3.09, 9.61], [0.0, 4.64, 9.65], [2.19, 6.18, 9.69], [0.0, 0.0, 11.85], [2.19, 1.55, 11.86], [0.0, 3.1, 11.84], [2.19, 3.1, 14.03], [0.0, 4.65, 14.03], [2.19, 0.0, 14.03], [4.38, 0.0, 16.22], [2.19, 1.55, 16.22], [0.0, 3.1, 16.22], [2.19, 3.1, 18.41], [4.38, 4.65, 18.41], [2.19, 0.0, 18.41], [0.0, 0.0, 20.6], [2.19, 1.55, 20.6], [4.38, 3.1, 20.6], [2.19, 3.1, 22.79], [0.0, 4.65, 22.79], [2.19, 0.0, 22.79], [4.38, 6.19, 24.99], [2.19, 1.54, 24.99], [4.38, 3.08, 24.94], [2.19, 3.1, 27.14], [4.38, 4.68, 27.03], [2.19, 0.04, 27.24], [4.38, 6.02, 29.43], [2.19, 1.02, 30.39], [4.38, 3.08, 29.17], [4.38, 4.28, 43.12], [2.19, 1.17, 43.11], [2.19, 5.0, 42.41], [4.38, 0.45, 42.41], [1.09, 2.72, 41.56], [3.29, 2.72, 41.56], [2.19, 0.35, 40.81], [4.38, 5.09, 40.81], [4.38, 1.17, 39.99], [2.19, 4.27, 39.99], [2.19, 1.95, 39.2], [4.38, 3.49, 39.2], [1.09, 5.82, 38.4], [3.28, 5.82, 38.4], [2.19, 3.49, 37.62], [4.38, 1.94, 37.62], [4.38, 4.27, 36.82], [2.19, 1.17, 36.82], [2.19, 5.05, 36.01], [4.38, 0.39, 36.02], [1.1, 2.72, 35.22], [3.28, 2.72, 35.22], [2.19, 0.38, 34.44], [4.38, 5.04, 34.45], [4.38, 1.19, 33.69], [2.19, 4.24, 33.63], [2.19, 1.99, 32.68], [4.38, 3.5, 32.76], [1.07, 5.82, 32.12], [3.29, 5.81, 32.12], [2.2, 3.64, 31.15], [4.38, 1.81, 31.4]], "relaxed_positions_A": [[4.38, 0.11, 7.59], [2.19, 1.65, 7.66], [0.0, 3.16, 7.28], [2.19, 3.09, 9.61], [0.0, 4.64, 9.65], [2.19, 6.18, 9.69], [0.0, 0.0, 11.85], [2.19, 1.55, 11.86], [0.0, 3.1, 11.84], [2.19, 3.1, 14.03], [0.0, 4.65, 14.03], [2.19, 0.0, 14.03], [4.38, 0.0, 16.22], [2.19, 1.55, 16.22], [0.0, 3.1, 16.22], [2.19, 3.1, 18.41], [4.38, 4.65, 18.41], [2.19, 0.0, 18.41], [0.0, 0.0, 20.6], [2.19, 1.55, 20.6], [4.38, 3.1, 20.6], [2.19, 3.1, 22.79], [0.0, 4.65, 22.79], [2.19, 0.0, 22.79], [4.38, 6.19, 25.0], [2.19, 1.54, 24.98], [4.38, 3.08, 24.93], [2.19, 3.09, 27.11], [4.38, 4.66, 27.05], [2.19, 0.01, 27.25], [4.38, 5.99, 29.48], [2.19, 1.02, 30.39], [4.38, 3.02, 29.13], [4.38, 4.31, 43.17], [2.19, 1.2, 43.17], [2.19, 5.03, 42.46], [4.38, 0.48, 42.46], [1.09, 2.75, 41.62], [3.29, 2.75, 41.62], [2.19, 0.39, 40.87], [4.38, 5.12, 40.87], [4.38, 1.2, 40.05], [2.19, 4.31, 40.05], [2.19, 1.98, 39.25], [4.38, 3.52, 39.25], [1.09, 5.85, 38.45], [3.28, 5.85, 38.45], [2.19, 3.53, 37.68], [4.38, 1.98, 37.68], [4.38, 4.3, 36.87], [2.19, 1.2, 36.87], [2.19, 5.09, 36.05], [4.38, 0.41, 36.07], [1.1, 2.75, 35.27], [3.28, 2.75, 35.27], [2.19, 0.43, 34.46], [4.38, 5.05, 34.49], [4.38, 1.22, 33.73], [2.19, 4.27, 33.65], [2.19, 2.0, 32.72], [4.38, 3.53, 32.77], [1.07, 5.86, 32.17], [3.31, 5.85, 32.17], [2.19, 3.57, 31.21], [4.38, 1.86, 31.41]], "largest_force_eV_per_A": 0.047}, "run_times": ["structure search with the learned potential PET-MAD and D3 (65 atoms): 196 s on 16 vCPUs (AMD EPYC).", "r²SCAN+rVV10 potentials and edges of a bulk crystal in our DFT code (3 atoms): 10 s on 16 vCPUs (AMD EPYC).", "HSE06 band edges of a bulk crystal in our DFT code (3 atoms): 7 s on 16 vCPUs (AMD EPYC).", "r²SCAN+rVV10 relaxation of a slab in our DFT code, 7 runs (32 to 65 atoms): 53 to 425 s each on 16 vCPUs (AMD EPYC, Intel Xeon).", "r²SCAN+rVV10 single point of a slab in our DFT code, 7 runs (32 to 65 atoms): 32 to 453 s each on 16 vCPUs (Intel Xeon)."]}